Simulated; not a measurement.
{"series": "Ir clusters on bare β-Mo₂N(001)", "what_changes": "the number of atoms", "about": "These values are gathered from the members' own records, and the series may have further members that aren't given here. A pair of members is compared in the methods that have both. The methods disagree on it if two put it in opposite orders, each by more than any stated margin, and it's otherwise too close to tell if one is within that margin. Signs are counted likewise. A percentage is null where the mean size is within the margin. Agreement between methods doesn't show that they're right.", "quantities": [{"quantity": "heaped less flat, for the whole cluster (positive if flat is lower), in eV", "methods_and_checks": ["Slab DFT in our DFT code, on the lowest flat and heaped clusters that a search with learned potentials and DFT found. Each semilocal method relaxed those, and any hybrid's or VASP's values are single points. A positive binding is a gain. One that breaks or much stretches a bond of the slab counts as reacted, and is used only where no other was found, or where most clusters react. A cluster is heaped if an atom sits on top of others, or stands over 1.2 Å above one and clearly further from the slab, so an upright one counts. Any other is called flat, and can be tilted, puckered or even three-dimensional. Either may be a saddle. This method missed our own marks against measurements. In r²SCAN+rVV10, dimers' binding on metals had a median error of 47% (0.09 eV; always guessing the measured median gives 34%), too strong in 6 of 14, with the right sign in 10 of 11 changes over 0.1 eV. Lone atoms' binding, nearly all on metals, had a median error of 26% (0.53 eV; always guessing the measured median gives 15%), too strong in 21 of 26, with the right sign in 48 of 62 changes over 0.1 eV. Whether the flat cluster of six is the lower gave the observed wetting in 50 of 59 pairs, and wrongly said 'wets' in 9 and 'does not wet' in 0, while guessing that metals alone are wetted gets 50. No nitride, silica or passivated face was among these. The search can miss a form's lowest cluster, and the slab, its mesh or a sheet's cell can be too small. A search of twice the effort from another seed, on 25 random pairs whose surface mostly stays intact, ended over 0.1 eV lower for 8 of 129 structures and as much higher for 1 (by at most 1.2 eV, or 11% of that one's binding against free atoms). It found 6 forms that the first hadn't, and missed 3. With a denser mesh (and a metal one layer thicker) or a wider sheet, the binding per atom of 12 clusters of four against free atoms moved by at most 0.09 eV (2%). Heaped less flat moved by at most 0.11 eV (10% of its mean size), but for one case whose new search missed the lowest heap, by 2.0 eV."], "members": [{"member": "2 atoms", "note": "A reacted structure lies 1.6 eV lower in PBEsol. Its own record lists doubts.", "PBEsol": 2.09, "r²SCAN+rVV10": 1.73, "RPBE": 1.19}, {"member": "3 atoms", "note": "A reacted structure lies 1.4 eV lower in PBEsol. Its own record lists doubts.", "PBEsol": 0.35, "r²SCAN+rVV10": 0.16, "RPBE": -0.41}, {"member": "4 atoms", "note": "A reacted structure lies 1.5 eV lower in PBEsol. Its own record lists doubts.", "PBEsol": 0.65, "r²SCAN+rVV10": 0.53, "RPBE": 0.19}, {"member": "5 atoms", "note": "A reacted structure lies 1.6 eV lower in PBEsol. Its own record lists doubts.", "PBEsol": 0.35, "r²SCAN+rVV10": 0.33, "RPBE": 0.11}, {"member": "6 atoms", "note": "Its flat form's atoms differ in height by 0.9 Å, so that form isn't a level layer. A reacted structure lies 0.5 eV lower in PBEsol. Its own record lists doubts.", "PBEsol": 0.36, "r²SCAN+rVV10": 0.32, "RPBE": 0.2}], "agreement": {"margin": 0.05, "all methods": {"on_each_member's_sign": {"agree": 4, "disagree": 1}, "on_each_pair's_order": {"agree": 6, "disagree": 0, "too_close_to_tell": 4}}, "r²SCAN+rVV10 against PBEsol": {"on_each_member's_sign": {"agree": 5, "disagree": 0}, "on_each_pair's_order": {"agree": 7, "disagree": 0, "too_close_to_tell": 3}, "mean_difference": -0.146, "mean_absolute_difference_as_percent_of_the_mean_size": 19.2, "mean_absolute_difference_in_changes_between_members_as_percent_of_their_mean_size": 22.0}, "RPBE against PBEsol": {"on_each_member's_sign": {"agree": 4, "disagree": 1}, "on_each_pair's_order": {"agree": 6, "disagree": 0, "too_close_to_tell": 4}, "mean_difference": -0.504, "mean_absolute_difference_as_percent_of_the_mean_size": 66.3, "mean_absolute_difference_in_changes_between_members_as_percent_of_their_mean_size": 52.9}}}, {"quantity": "binding of the last atom, against a lone adatom, in eV", "methods_and_checks": ["Slab DFT in our DFT code, on the lowest flat and heaped clusters that a search with learned potentials and DFT found. Each semilocal method relaxed those, and any hybrid's or VASP's values are single points. A positive binding is a gain. One that breaks or much stretches a bond of the slab counts as reacted, and is used only where no other was found, or where most clusters react. A cluster is heaped if an atom sits on top of others, or stands over 1.2 Å above one and clearly further from the slab, so an upright one counts. Any other is called flat, and can be tilted, puckered or even three-dimensional. Either may be a saddle. This method missed our own marks against measurements. In r²SCAN+rVV10, dimers' binding on metals had a median error of 47% (0.09 eV; always guessing the measured median gives 34%), too strong in 6 of 14, with the right sign in 10 of 11 changes over 0.1 eV. Lone atoms' binding, nearly all on metals, had a median error of 26% (0.53 eV; always guessing the measured median gives 15%), too strong in 21 of 26, with the right sign in 48 of 62 changes over 0.1 eV. Whether the flat cluster of six is the lower gave the observed wetting in 50 of 59 pairs, and wrongly said 'wets' in 9 and 'does not wet' in 0, while guessing that metals alone are wetted gets 50. No nitride, silica or passivated face was among these. The search can miss a form's lowest cluster, and the slab, its mesh or a sheet's cell can be too small. A search of twice the effort from another seed, on 25 random pairs whose surface mostly stays intact, ended over 0.1 eV lower for 8 of 129 structures and as much higher for 1 (by at most 1.2 eV, or 11% of that one's binding against free atoms). It found 6 forms that the first hadn't, and missed 3. With a denser mesh (and a metal one layer thicker) or a wider sheet, the binding per atom of 12 clusters of four against free atoms moved by at most 0.09 eV (2%). Heaped less flat moved by at most 0.11 eV (10% of its mean size), but for one case whose new search missed the lowest heap, by 2.0 eV."], "members": [{"member": "2 atoms", "note": "A reacted structure lies 1.6 eV lower in PBEsol. Its own record lists doubts.", "PBEsol": -0.66, "r²SCAN+rVV10": -0.7, "RPBE": -1.0}, {"member": "3 atoms", "note": "A reacted structure lies 1.4 eV lower in PBEsol. Its own record lists doubts.", "PBEsol": 0.7, "r²SCAN+rVV10": 0.74, "RPBE": 0.7}, {"member": "4 atoms", "note": "A reacted structure lies 1.5 eV lower in PBEsol. Its own record lists doubts.", "PBEsol": 0.56, "r²SCAN+rVV10": 0.46, "RPBE": 0.04}, {"member": "5 atoms", "note": "A reacted structure lies 1.6 eV lower in PBEsol. Its own record lists doubts.", "PBEsol": 0.47, "r²SCAN+rVV10": 0.56, "RPBE": 0.31}, {"member": "6 atoms", "note": "Its flat form's atoms differ in height by 0.9 Å, so that form isn't a level layer. A reacted structure lies 0.5 eV lower in PBEsol. Its own record lists doubts.", "PBEsol": 0.5, "r²SCAN+rVV10": 0.71, "RPBE": 0.71}], "agreement": {"margin": 0.05, "all methods": {"on_each_member's_sign": {"agree": 4, "disagree": 0, "too_close_to_tell": 1}, "on_each_pair's_order": {"agree": 6, "disagree": 2, "too_close_to_tell": 2}}, "r²SCAN+rVV10 against PBEsol": {"on_each_member's_sign": {"agree": 5, "disagree": 0}, "on_each_pair's_order": {"agree": 6, "disagree": 2, "too_close_to_tell": 2}, "mean_difference": 0.04, "mean_absolute_difference_as_percent_of_the_mean_size": 16.6, "mean_absolute_difference_in_changes_between_members_as_percent_of_their_mean_size": 26.7}, "RPBE against PBEsol": {"on_each_member's_sign": {"agree": 4, "disagree": 0, "too_close_to_tell": 1}, "on_each_pair's_order": {"agree": 6, "disagree": 2, "too_close_to_tell": 2}, "mean_difference": -0.162, "mean_absolute_difference_as_percent_of_the_mean_size": 42.6, "mean_absolute_difference_in_changes_between_members_as_percent_of_their_mean_size": 64.1}}}, {"quantity": "energy per atom over the bulk metal, in eV", "methods_and_checks": ["Slab DFT in our DFT code, on the lowest flat and heaped clusters that a search with learned potentials and DFT found. Each semilocal method relaxed those, and any hybrid's or VASP's values are single points. A positive binding is a gain. One that breaks or much stretches a bond of the slab counts as reacted, and is used only where no other was found, or where most clusters react. A cluster is heaped if an atom sits on top of others, or stands over 1.2 Å above one and clearly further from the slab, so an upright one counts. Any other is called flat, and can be tilted, puckered or even three-dimensional. Either may be a saddle. This method missed our own marks against measurements. In r²SCAN+rVV10, dimers' binding on metals had a median error of 47% (0.09 eV; always guessing the measured median gives 34%), too strong in 6 of 14, with the right sign in 10 of 11 changes over 0.1 eV. Lone atoms' binding, nearly all on metals, had a median error of 26% (0.53 eV; always guessing the measured median gives 15%), too strong in 21 of 26, with the right sign in 48 of 62 changes over 0.1 eV. Whether the flat cluster of six is the lower gave the observed wetting in 50 of 59 pairs, and wrongly said 'wets' in 9 and 'does not wet' in 0, while guessing that metals alone are wetted gets 50. No nitride, silica or passivated face was among these. The search can miss a form's lowest cluster, and the slab, its mesh or a sheet's cell can be too small. A search of twice the effort from another seed, on 25 random pairs whose surface mostly stays intact, ended over 0.1 eV lower for 8 of 129 structures and as much higher for 1 (by at most 1.2 eV, or 11% of that one's binding against free atoms). It found 6 forms that the first hadn't, and missed 3. With a denser mesh (and a metal one layer thicker) or a wider sheet, the binding per atom of 12 clusters of four against free atoms moved by at most 0.09 eV (2%). Heaped less flat moved by at most 0.11 eV (10% of its mean size), but for one case whose new search missed the lowest heap, by 2.0 eV."], "members": [{"member": "2 atoms", "note": "A reacted structure lies 1.6 eV lower in PBEsol. Its own record lists doubts.", "PBEsol": 1.49, "r²SCAN+rVV10": 1.51, "RPBE": 1.37}, {"member": "3 atoms", "note": "A reacted structure lies 1.4 eV lower in PBEsol. Its own record lists doubts.", "PBEsol": 1.15, "r²SCAN+rVV10": 1.15, "RPBE": 0.97}, {"member": "4 atoms", "note": "A reacted structure lies 1.5 eV lower in PBEsol. Its own record lists doubts.", "PBEsol": 1.02, "r²SCAN+rVV10": 1.04, "RPBE": 0.93}, {"member": "5 atoms", "note": "A reacted structure lies 1.6 eV lower in PBEsol. Its own record lists doubts.", "PBEsol": 0.95, "r²SCAN+rVV10": 0.95, "RPBE": 0.86}, {"member": "6 atoms", "note": "Its flat form's atoms differ in height by 0.9 Å, so that form isn't a level layer. A reacted structure lies 0.5 eV lower in PBEsol. Its own record lists doubts.", "PBEsol": 0.9, "r²SCAN+rVV10": 0.87, "RPBE": 0.74}], "agreement": {"margin": 0.04, "all methods": {"on_each_member's_sign": {"agree": 5, "disagree": 0}, "on_each_pair's_order": {"agree": 9, "disagree": 0, "too_close_to_tell": 1}}, "r²SCAN+rVV10 against PBEsol": {"on_each_member's_sign": {"agree": 5, "disagree": 0}, "on_each_pair's_order": {"agree": 10, "disagree": 0}, "mean_difference": 0.002, "mean_absolute_difference_as_percent_of_the_mean_size": 1.3, "mean_absolute_difference_in_changes_between_members_as_percent_of_their_mean_size": 8.7}, "RPBE against PBEsol": {"on_each_member's_sign": {"agree": 5, "disagree": 0}, "on_each_pair's_order": {"agree": 9, "disagree": 0, "too_close_to_tell": 1}, "mean_difference": -0.128, "mean_absolute_difference_as_percent_of_the_mean_size": 11.6, "mean_absolute_difference_in_changes_between_members_as_percent_of_their_mean_size": 18.1}}}]}